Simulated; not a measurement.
{"formula": "Sr3As4S9", "space_group": "Pna2_1", "property": "band gap", "method": {"name": "HSE06, without phonons or spin–orbit coupling, but for the values that name the coupling", "program": "dft", "known_error": "In our tests on 150 semiconductors to which it gave 1 to 4 eV, HSE06 missed the measured gap by 0.3 eV on average, and was up to about 1 eV too narrow in ionic ones."}, "notes": ["HSE06's band edges were sought on its k-mesh, at points where the ground state's bands lie at or near their edges, and where its own levels pointed to a narrower gap. So a place that symmetry doesn't fix is usually taken from those bands, and is only rough.", "Coordinates of k are in the reciprocal axes of the conventional cell."], "values": {"band_gap_eV": 2.12, "gap_type": "indirect", "valence_top_at": "zone-boundary point k = (0, 0, 0.5)", "conduction_bottom_at": "Γ", "least_direct_gap_eV": 2.45, "least_direct_gap_at": "near k = (0, 0, 0.46)", "band_gap_with_spin_orbit_eV": 2.11}, "structure": {"cell": {"a": 15.735, "b": 24.022, "c": 4.174}, "sites": [["Sr", "4a", 0.0562, 0.2302, 0], ["Sr", "4a", 0.1275, 0.0479, 0.0187], ["Sr", "4a", 0.1729, 0.6748, 0.5047], ["As", "4a", 0.0334, 0.3812, 0.4273], ["As", "4a", 0.0917, 0.8939, 0.9057], ["As", "4a", 0.1528, 0.5215, 0.9249], ["As", "4a", 0.2387, 0.3227, 0.4261], ["S", "4a", 0.0431, 0.1363, 0.4814], ["S", "4a", 0.0391, 0.7014, -0.0018], ["S", "4a", 0.0504, 0.5757, 0.5653], ["S", "4a", 0.0656, 0.9606, 0.5505], ["S", "4a", 0.1346, 0.3474, 0.0601], ["S", "4a", 0.1466, 0.8172, 0.5839], ["S", "4a", 0.2064, 0.2316, 0.4857], ["S", "4a", 0.2166, 0.4738, 0.5551], ["S", "4a", 0.2461, 0.5942, 0.0016]], "relaxed_in": "r²SCAN", "starting_structure": "a guess, made by putting other elements into another crystal's structure, and relaxing or resizing it with learned potentials"}, "ground_state": {"method": "r²SCAN", "program": "dft", "energy_above_hull_meV_per_atom": 5, "band_gap_eV": 1.68, "magnetic_order": "none"}, "notes_on_the_results": {"notes": ["The gap with spin–orbit coupling is HSE06's, less the 0.01 eV that the coupling takes from the gap in r²SCAN on this structure."]}, "run_times": {"this_property": ["HSE06 single point with band energies (64 atoms, 4 k-points, bands at 3 k-points): 2.9 min on 32 vCPUs (Intel Xeon).", "r²SCAN+SOC single point with band energies (64 atoms, 8 k-points, with a search for the band edges over many further k-points): 70 min on 16 vCPUs (Intel Xeon).", "Together these used 20 vCPU-hours.", "Of these, the runs added for a study of the band edges with spin–orbit coupling (methods run: r²SCAN+SOC) used 19 vCPU-hours.", "A calculation may also rest on runs that weren't added for it."]}}